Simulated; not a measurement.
{"formula": "La2AgIn", "space_group": "P4/mmm", "property": "electron–phonon coupling and superconductivity", "method": {"name": "An attempt at harmonic phonons and their coupling to the electrons by linear response in r²SCAN, without spin–orbit coupling", "program": "dft", "known_error": "In our tests, several metals that have been made had an imaginary phonon in PBEsol, and of the 48 that didn't, three had one in r²SCAN."}, "notes": ["The run wasn't on the structure given, but on the one to which it relaxes again in r²SCAN without moments."], "caution": "The crystal's structure or ground state is in some doubt; see the notes after the results.", "values": {"electron_phonon_coupling_lambda": null, "superconducting_temperature_K": null}, "structure": {"cell": {"a": 3.807, "c": 8.098}, "sites": [["La", "2g", 0, 0, 0.2402], ["Ag", "1c", 0.5, 0.5, 0], ["In", "1d", 0.5, 0.5, 0.5]], "relaxed_in": "r²SCAN", "starting_structure": "a guess, made by putting other elements into another crystal's structure, and relaxing or resizing it with learned potentials"}, "ground_state": {"method": "r²SCAN", "program": "dft", "energy_above_hull_meV_per_atom": 18, "magnetic_order": "ferromagnetic", "kind_of_order_is_decided_in_this_method": false}, "notes_on_the_results": {"notes": ["No value is given. The ground state has moments, which a run in PBEsol didn't keep, and this calculation is of the crystal without them.", "In r²SCAN it has an imaginary harmonic phonon, of 3.5i meV at q = (0.5, 0, 0) in the reciprocal axes of the cell that is given. The crystal may distort, or be held by its atoms' own motion, or the functional may be wrong. A mode this small can also come from too few k-points. In that phonon, Ag has 39% of the atoms' mean square displacement, In 34% and La 27%. That displacement is 73% in the plane of a and b and 27% along c. Of the mean square motion between Ag and its nearest neighbours (La), 4% is along the bonds and the rest across them. There were 2 runs, in which the phonons' mesh, the k-points and the Fermi surface's mesh stood for supercells of the following widths. At 11, 34 and 91 Å, a calculated phonon was imaginary, at 1.3i meV. At 13, 27 and 108 Å, a calculated phonon was imaginary, at 3.5i meV.", "The remaining notes are on the crystal's structure and ground state.", "Learned potentials relaxed some other structures of this formula and put them higher, and DFT didn't calculate them, so one may still be lower.", "The magnetic order is undecided, since the lowest states are too close to rank with confidence. DFT often gives a metal weak moments that the real one lacks, so this one's may not be real."]}, "run_times": {"this_property": ["r²SCAN single point (4 atoms, 72 k-points): 6 s on 4 vCPUs (Intel Xeon).", "r²SCAN relaxation (4 atoms, 294 k-points, 4 steps): 15 s on 4 vCPUs (Intel Xeon).", "r²SCAN relaxation (4 atoms, 1,960 k-points, 4 steps): 13 s on 16 vCPUs (Intel Xeon).", "r²SCAN DFPT electron–phonon coupling with its ground state, Boltzmann resistivity and Eliashberg equations, completed despite an imaginary phonon (4 atoms, 486 k-points, 18-point q-mesh, 9,216-point fine k- and q-mesh): 14 min on 16 vCPUs (Intel Xeon).", "r²SCAN DFPT electron–phonon coupling with its ground state, Boltzmann resistivity and Eliashberg equations, stopped early after an imaginary phonon (4 atoms, 128 k-points, 16-point q-mesh): 58 s on 16 vCPUs (Intel Xeon).", "Together these used 3.9 vCPU-hours."]}}